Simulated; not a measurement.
{"series": "Selective deposition: each precursor on a layer of MeSO₃H [methanesulfonic acid] on bare W(110)", "what_changes": "the precursor", "about": "These values are gathered from the members' own records, and the series may have further members that aren't given here. A pair of members is compared in the methods that have both. The methods disagree on it if two put it in opposite orders, each by more than any stated margin, and it's otherwise too close to tell if one is within that margin. Signs are counted likewise. A percentage is null where the mean size is within the margin. Agreement between methods doesn't show that they're right.", "quantities": [{"quantity": "the whole precursor's adsorption energy on the full layer, in eV", "methods_and_checks": ["Plane-wave PAW DFT on slabs in the DFT code. Learned potentials proposed the structures, r²SCAN+rVV10 converged them, and any other method is a single point on those. Energies have no zero-point terms. Each member has the fastest of its searched reactions, by transition-state theory at 250 °C and 10 Pa, so the sort can change along the series. A product can fall back until its by-product leaves, or until a further step uses it up, which is assumed to take a second. An H atom that splits off an arriving molecule on a metal is assumed not to return. The layer is one packing in a small periodic cell, on an ideal slab, and a missing molecule repeats in every cell. A real layer has a range of gaps, and boundaries and dirt, and can spread aside to make room. A co-reactant can also change it, as by hydrolysing a silane's remaining ligands. So these numbers don't say whether a real film grows. No barrier in a layer has been checked against a measurement. Forty cases on layers were searched again, from another seed and with twice the effort. In r²SCAN+rVV10, 76 bound states moved by 0.06 eV on average (5% of the binding), and three were lower by 0.2 to 0.9 eV. 126 reactions' tops moved by 0.15 eV (13% of their mean distance from the gas's level): 12 were lower by 0.2 to 1.3 eV, and 14 higher by 0.2 to 1.0. So the fastest rate at 250 °C moved over a hundredfold on 17 of 75 faces. Both searches share their potentials and their rules for sites, and can miss the same path. These are calculated steps on ideal slabs, and no forecast of whether or where a film grows, even where the methods agree. A rule that we built on such steps called 22 of 50 published cases of selective deposition rightly (44%), where always saying “no selectivity” gets 25."], "members": [{"member": "Mo(CO)₆ [hexacarbonylmolybdenum]", "r²SCAN+rVV10": -0.37, "rev-vdW-DF2": -0.29, "optB88-vdW": -0.47}]}, {"quantity": "the energy of the fastest reaction's top on the full layer, from the reactants, in eV"}, {"quantity": "the whole precursor's adsorption energy on the layer with one molecule missing, in eV", "methods_and_checks": ["Plane-wave PAW DFT on slabs in the DFT code. Learned potentials proposed the structures, r²SCAN+rVV10 converged them, and any other method is a single point on those. Energies have no zero-point terms. Each member has the fastest of its searched reactions, by transition-state theory at 250 °C and 10 Pa, so the sort can change along the series. A product can fall back until its by-product leaves, or until a further step uses it up, which is assumed to take a second. An H atom that splits off an arriving molecule on a metal is assumed not to return. The layer is one packing in a small periodic cell, on an ideal slab, and a missing molecule repeats in every cell. A real layer has a range of gaps, and boundaries and dirt, and can spread aside to make room. A co-reactant can also change it, as by hydrolysing a silane's remaining ligands. So these numbers don't say whether a real film grows. No barrier in a layer has been checked against a measurement. Forty cases on layers were searched again, from another seed and with twice the effort. In r²SCAN+rVV10, 76 bound states moved by 0.06 eV on average (5% of the binding), and three were lower by 0.2 to 0.9 eV. 126 reactions' tops moved by 0.15 eV (13% of their mean distance from the gas's level): 12 were lower by 0.2 to 1.3 eV, and 14 higher by 0.2 to 1.0. So the fastest rate at 250 °C moved over a hundredfold on 17 of 75 faces. Both searches share their potentials and their rules for sites, and can miss the same path. These are calculated steps on ideal slabs, and no forecast of whether or where a film grows, even where the methods agree. A rule that we built on such steps called 22 of 50 published cases of selective deposition rightly (44%), where always saying “no selectivity” gets 25."], "members": [{"member": "Mo(CO)₆ [hexacarbonylmolybdenum]", "r²SCAN+rVV10": -0.41, "rev-vdW-DF2": -0.31, "optB88-vdW": -0.53}]}, {"quantity": "the energy of the fastest reaction's top on the layer with one molecule missing, from the reactants, in eV"}]}